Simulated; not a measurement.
{"property": "energy of a planar fault in a random alloy", "host": "Au", "host_structure": "fcc", "alloy": "Au(1−x)Pd(x) at x = 0.5", "fault": "midpoint of the slip by 1/6[1 1 -2] on (1 1 1)", "series": ["The midpoint of the slip by 1/6[1 1 -2] on (1 1 1) in fcc Au(1−x)Pd(x)"], "definition": "The energy is the excess over the same cell before it slips, for each unit of area. The midpoint lies at or near the top of the slip's barrier. It's the mean over six planes, each slipped in turn, with no atoms changing places, and so with no segregation. The alloy is taken as random, in the host's structure, and needn't be stable so.", "method": "r²SCAN, with plane waves and PAW, in a leaning periodic cell of 72 atoms with no vacuum, and one fault in its 14 Å. The cell is a special quasirandom one of our own making, with as many guests in each plane, annealed so that their pairs, and the changes in those on slipping, are near a random alloy's. Its volume and atoms were relaxed. After each slip the atoms and the cell's height relaxed again, with each atomic plane's centre held sideways. The plane waves faded out smoothly about a cutoff of 420 eV, with Gaussian smearing of 0.2 eV, and energies are taken to zero width. It was relaxed on 3×3×2 k-points, and its energy is on 5×5×4. The DFT code's search for lower electronic states ran on each final structure, on the coarser mesh, and included magnetic ones. PBEsol and RPBE repeated every slip as single points on r²SCAN's structures, at 360 and 360 eV. The structures were scaled by 0.990 for PBEsol and 1.018 for RPBE, which brings the pure host to that functional's own volume. There is no spin–orbit coupling, and no vibration or temperature. r²SCAN took 3 such cells, from different seeds, and the energy is their mean. The other methods took the first alone, and add r²SCAN's change from that to the mean. The details below are the first's.", "known_errors": "The energy of slip hasn't been checked against measurements. Denser k-meshes moved three metallic alloys' energies by about 2 mJ/m² or less, which is up to a third of a small one. Six pure metals in this short cell were within 3 mJ/m² of their own records, which is 16% for Ag. Dilute cells from different seeds can be alike, and then understate the error. ", "fault_energy_mJ_per_m2": {"r2SCAN": 164, "PBEsol": 187, "RPBE": 142}, "agreement": "The methods agree on the sign. They span 45, or 27% of their mean size.", "by_cell_r2SCAN_mJ_per_m2": [163, 164, 163], "by_slip_mJ_per_m2": {"r2SCAN": [166, 158, 169, 154, 162, 171], "PBEsol": [189, 183, 192, 179, 186, 193], "RPBE": [144, 138, 147, 134, 140, 149]}, "standard_deviation_of_single_slips_r2SCAN_mJ_per_m2": 6.8, "at_the_fault_r2SCAN": {"on_the_coarser_mesh_mJ_per_m2": 159, "expansion_along_the_normal_ang": 0.08, "bonds_across_a_plane": {"Au–Au": {"count": 6.3, "mean_ang": 2.826}, "Au–Pd": {"count": 12.3, "mean_ang": 2.793}, "Pd–Pd": {"count": 6.0, "mean_ang": 2.753}}}, "before_the_slip_r2SCAN": {"a_ang": 4.016, "a_over_the_host's": 0.9738, "bonds_in_the_cell": {"Au–Au": {"count": 107.0, "mean_ang": 2.864}, "Au–Pd": {"count": 218.0, "mean_ang": 2.836}, "Pd–Pd": {"count": 107.0, "mean_ang": 2.824}}, "mean_bader_charges_e": {"Au": -0.05, "Pd": 0.05}, "cell_ang": [[8.52, -4.919, 0.0], [0.0, 9.838, 0.0], [0.0, 0.0, 13.913]], "atoms_ang": ["Au 1.446 0.816 1.182", "Au 2.880 3.262 1.168", "Pd 4.263 0.798 1.181", "Pd 5.692 3.288 1.164", "Au 7.057 0.805 1.169", "Au 0.028 8.221 1.144", "Au 1.449 5.749 1.139", "Pd 2.876 -1.631 1.147", "Pd 4.281 5.750 1.157", "Pd 5.647 -1.661 1.157", "Au 7.073 -4.058 1.148", "Pd -0.013 3.273 1.144", "Pd 2.861 1.618 3.482", "Au 4.286 4.091 3.503", "Pd 5.647 1.634 3.474", "Au 7.103 4.138 3.490", "Au -0.019 6.569 3.490", "Pd 1.434 -0.810 3.467", "Au 2.891 6.593 3.475", "Pd 4.258 -0.819 3.442", "Pd 5.682 -3.270 3.497", "Au 7.071 -0.875 3.454", "Pd 0.008 1.628 3.485", "Au 1.427 4.067 3.473", "Pd -0.008 0.007 5.782", "Au 1.424 2.452 5.800", "Au 2.844 -0.015 5.755", "Pd 4.245 2.475 5.800", "Au 5.661 -0.033 5.772", "Au 7.035 2.492 5.815", "Au -0.002 4.888 5.826", "Au 1.448 7.384 5.803", "Pd 2.868 4.921 5.807", "Pd 4.287 -2.478 5.809", "Pd 5.656 4.945 5.806", "Pd 7.093 -2.483 5.788", "Au 1.405 0.838 8.118", "Pd 2.852 3.302 8.108", "Au 4.264 0.848 8.105", "Pd 5.642 3.303 8.118", "Au 7.087 0.798 8.175", "Au -0.006 8.196 8.123", "Au 1.453 5.705 8.132", "Pd 2.865 -1.642 8.113", "Pd 4.261 5.739 8.096", "Pd 5.679 -1.650 8.100", "Au 7.066 -4.075 8.077", "Pd -0.010 3.271 8.138", "Au 2.839 1.680 10.436", "Pd 4.256 4.102 10.404", "Pd 5.689 1.645 10.439", "Au 7.066 4.099 10.441", "Pd 0.005 6.550 10.445", "Au 1.407 -0.812 10.479", "Au 2.835 6.549 10.431", "Au 4.277 -0.813 10.431", "Au 5.678 -3.271 10.450", "Pd 7.114 -0.837 10.430", "Pd -0.026 1.653 10.433", "Pd 1.404 4.086 10.411", "Pd -0.011 0.018 12.755", "Au 1.379 2.434 12.738", "Pd 2.837 -0.016 12.779", "Au 4.290 2.453 12.756", "Au 5.662 -0.044 12.758", "Au 7.123 2.483 12.744", "Au 0.001 4.907 12.713", "Pd 1.443 7.397 12.760", "Au 2.878 4.929 12.727", "Pd 4.252 -2.463 12.781", "Pd 5.680 4.936 12.765", "Pd 7.078 -2.468 12.751"]}, "run_times": ["r²SCAN relaxation of the perfect crystal, in the DFT code (1 atoms): 12 s on 8 vCPUs (AMD EPYC).", "r²SCAN relaxation and single point of the perfect alloy, in the DFT code, 3 runs (72 atoms): 1,144 to 1,540 s each on 16 vCPUs (AMD EPYC, AMD EPYC 9755, Intel Xeon).", "r²SCAN relaxation and single point of the alloy, slipped on one plane, in the DFT code, 18 runs (72 atoms): 554 to 1,400 s each on 16 vCPUs (AMD EPYC, AMD EPYC 9755, Intel Xeon).", "PBEsol search for the perfect crystal's volume, in the DFT code (1 atoms): 5 s on 8 vCPUs (AMD EPYC).", "PBEsol single points on r²SCAN's structures, in the DFT code, 7 runs (72 atoms): 235 to 686 s each on 16 vCPUs (AMD EPYC, AMD EPYC 9755, Intel Xeon).", "RPBE search for the perfect crystal's volume, in the DFT code (1 atoms): 5 s on 8 vCPUs (AMD EPYC).", "RPBE single points on r²SCAN's structures, in the DFT code, 7 runs (72 atoms): 219 to 507 s each on 16 vCPUs (AMD EPYC, Intel Xeon)."]}